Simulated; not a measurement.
{"formula": "La2TiRh4Si3", "space_group": "P-4m2", "property": "orbital make-up of the electronic states", "method": {"name": "r²SCAN, with Löwdin's projections of the states", "program": "our DFT code", "known_error": "In our tests on 61 crystals, our DFT code and VASP agreed within 0.05 eV on a centre and 1 point on a share nine times in ten, but another choice of orbitals often changes a share by 10 to 60% of itself, and typically moves a centre by 0.1 eV, or by 0.3 for an early metal's d and 0.7 for a metal's p."}, "notes": ["Our DFT code projects the states on free atoms' orbitals, made orthogonal by Löwdin's method, and our own script averages over energy, so counts and shares are approximate.", "A shell's centre is the mean energy of the middle 80% of its filled states, over all its element's atoms, and its marks are the means around their 10% and 90% points. Its count includes its share of the bonds, so a formally empty shell has one too.", "Energies are from the Fermi level, and states are counted down to −12 eV, or −17 for La 5d, Ti 3d and Si 3p. A shell may have gaps between its marks, so its centre is a mean and needn't be a level. Weight in a distant band can pull a mark far out, and the centre too.", "Densities of states are of both spins, and are converged to about 5%, except beside narrow peaks and in dips. Those at the Fermi level are averaged over about 0.1 eV, so beside a steep edge they take in its tail.", "The rest of the states lies in shells that aren't named, such as most elements' outer s, or in no orbital, as between the atoms. Most metals' empty p shells aren't projected on, so their neighbours' counts and shares take in part of that weight.", "The d shell of La is wide enough to take in part of the neighbours' states, so its weight in the filled states and at the Fermi level can be too high.", "The f shell of La is empty in the free atom, so its count is mixed in from other states, and its weight in the filled states and at the Fermi level depends much on the projection."], "values": {"filled_shells": {"La 5d": {"electrons_per_atom": 2.2, "centre_eV": -2.64, "lower_mark_eV": -7.0, "upper_mark_eV": -0.3}, "La 4f": {"electrons_per_atom": 0.2, "centre_eV": -2.08, "lower_mark_eV": -4.8, "upper_mark_eV": -0.2}, "Ti 3d": {"electrons_per_atom": 2.8, "centre_eV": -2.16, "lower_mark_eV": -4.6, "upper_mark_eV": -0.2}, "Rh 4d": {"electrons_per_atom": 8.3, "centre_eV": -3.13, "lower_mark_eV": -4.8, "upper_mark_eV": -1.6}, "Si 3p": {"electrons_per_atom": 2.8, "centre_eV": -3.48, "lower_mark_eV": -5.4, "upper_mark_eV": -0.7}}, "states_at_the_fermi_level_per_eV_per_atom": 0.51, "mean_states_per_eV_per_atom_in_ranges_from_the_fermi_level": {"−1.5 to 0 eV": 0.53, "−0.3 to 0 eV": 0.6, "0 to 0.3 eV": 0.71, "0 to 1.5 eV": 0.58}, "shares_at_the_fermi_level_percent": {"Rh 4d": 24, "La 5d": 23, "Ti 3d": 21, "Si 3p": 19, "La 4f": 3, "the rest": 9}, "states_at_the_fermi_level_per_eV_per_atom_of_its_element": {"La 5d": 0.59, "La 4f": 0.081, "Ti 3d": 1.1, "Rh 4d": 0.31, "Si 3p": 0.33}}, "structure": {"cell": {"a": 4.146, "c": 10.414}, "sites": [["La", "2g", 0, 0.5, 0.253], ["Ti", "1a", 0, 0, 0], ["Rh", "1c", 0.5, 0.5, 0.5], ["Rh", "1d", 0, 0, 0.5], ["Rh", "2g", 0, 0.5, 0.8621], ["Si", "1b", 0.5, 0.5, 0], ["Si", "2g", 0, 0.5, 0.6205]], "relaxed_in": "r²SCAN", "starting_structure": "a guess, made by putting other elements into another crystal's structure, and relaxing or resizing it with learned potentials"}, "ground_state": {"method": "r²SCAN", "program": "our DFT code", "energy_above_hull_meV_per_atom": 0, "magnetic_order": "none"}, "notes_on_the_results": {"notes": ["Within 1.5 eV of the Fermi level the density of states, per eV and atom and averaged over about 0.1 eV, is highest (0.94) at +0.60 eV. It stays above half of that from −0.88 to +0.97 eV. Within 1.5 eV of the Fermi level it is lowest (0.26) at +1.25 eV."]}, "run_times": {"this_property": ["Our DFT code, r²SCAN single point with density of states (10 atoms, 324 k-points, 1,792-point k-mesh for the density of states): 32 s on 16 vCPUs (AMD EPYC)."]}}